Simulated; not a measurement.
{"formula": "CaLaCo", "space_group": "P-3m1", "property": "orbital make-up of the electronic states", "method": {"name": "r²SCAN, with Löwdin's projections of the states", "program": "our DFT code", "known_error": "In our tests on 61 crystals, our DFT code and VASP agreed within 0.05 eV on a centre and 1 point on a share nine times in ten, but another choice of orbitals often changes a share by 10 to 60% of itself, and typically moves a centre by 0.1 eV, or by 0.3 for an early metal's d and 0.7 for a metal's p."}, "notes": ["Our DFT code projects the states on free atoms' orbitals, made orthogonal by Löwdin's method, and our own script averages over energy, so counts and shares are approximate.", "A shell's centre is the mean energy of the middle 80% of its filled states, over all its element's atoms, and its marks are the means around their 10% and 90% points. Its count includes its share of the bonds, so a formally empty shell has one too.", "Energies are from the Fermi level, and states are counted down to −12 eV, or −17 for La 5d. A shell may have gaps between its marks, so its centre is a mean and needn't be a level. Weight in a distant band can pull a mark far out, and the centre too.", "Densities of states are of both spins, and are converged to about 5%, except beside narrow peaks and in dips. Those at the Fermi level are averaged over about 0.1 eV, so beside a steep edge they take in its tail.", "The rest of the states lies in shells that aren't named, such as most elements' outer s, or in no orbital, as between the atoms. Most metals' empty p shells aren't projected on, so their neighbours' counts and shares take in part of that weight.", "The empty d shell of Ca is projected on for the shares, and not for the counts.", "The d shells of Ca and La are wide enough to take in part of the neighbours' states, so their weight in the filled states and at the Fermi level can be too high.", "The f shell of La is empty in the free atom, so its count is mixed in from other states, and its weight in the filled states and at the Fermi level depends much on the projection.", "The remaining notes are on the crystal's structure and ground state.", "r²SCAN can give a metal moments that are too large, or that the real one lacks, and can choose the wrong order."], "caution": "The crystal's structure or ground state is in some doubt; see the notes after the results.", "values": {"filled_shells": {"La 5d": {"electrons_per_atom": 2.4, "centre_eV": -1.66, "lower_mark_eV": -3.7, "upper_mark_eV": -0.3}, "La 4f": {"electrons_per_atom": 0.1, "centre_eV": -1.61, "lower_mark_eV": -3.5, "upper_mark_eV": -0.3}, "Co 3d": {"electrons_per_atom": 7.8, "centre_eV": -2.53, "lower_mark_eV": -3.9, "upper_mark_eV": -1.1}}, "states_at_the_fermi_level_per_eV_per_atom": 0.65, "mean_states_per_eV_per_atom_in_ranges_from_the_fermi_level": {"−1.5 to 0 eV": 0.89, "−0.3 to 0 eV": 0.7, "0 to 0.3 eV": 1.07, "0 to 1.5 eV": 1.58}, "shares_at_the_fermi_level_percent": {"La 5d": 36, "Ca 3d": 26, "Co 3d": 13, "La 4f": 3, "the rest": 22}, "states_at_the_fermi_level_per_eV_per_atom_of_its_element": {"Ca 3d": 0.5, "La 5d": 0.71, "La 4f": 0.057, "Co 3d": 0.25}}, "structure": {"cell": {"a": 4.006, "c": 13.945}, "sites": [["Ca", "2d", "1/3", "2/3", 0.1155], ["La", "2c", 0, 0, 0.3571], ["Co", "2d", "1/3", "2/3", 0.4972]], "relaxed_in": "r²SCAN", "starting_structure": "a guess, made by putting other elements into another crystal's structure, and relaxing or resizing it with learned potentials"}, "ground_state": {"method": "r²SCAN", "program": "our DFT code", "energy_above_hull_meV_per_atom": null, "magnetic_order": "antiferromagnetic"}, "notes_on_the_results": {"notes": ["Within 1.5 eV of the Fermi level the density of states, per eV and atom and averaged over about 0.1 eV, is highest (2.40) at +1.35 eV. Within 1.5 eV of the Fermi level it is lowest (0.65) at the Fermi level.", "The remaining notes are on the crystal's structure and ground state.", "In its magnetic order, a distortion shifts atoms by up to 0.04 Å, which is averaged out in the structure that is given."]}, "run_times": {"this_property": ["Our DFT code, r²SCAN single point with density of states, 2 runs (24 atoms, 144 k-points, 1,083-point k-mesh for the density of states, spin-polarised): 24 to 25 min each on 16 vCPUs (Intel Xeon).", "Of these, the runs added for the analysis of the shells (methods run: r²SCAN) used 6.3 vCPU-hours.", "Of these, the runs added for the analysis of the Fermi level (methods run: r²SCAN) used 6.8 vCPU-hours.", "A calculation may also rest on runs that weren't added for it."]}}